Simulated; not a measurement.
{"material": "amorphous La₅₉Si₄₁ oxynitride with 24% N", "family": "silicate, aluminate and oxynitride glasses", "design": {"Al": 0, "Mg": 0, "Sr": 0, "La": 59, "Y": 0, "Sc": 0, "Ta": 0, "Ti": 0, "nitrogen": 24}, "nominal_atomic_percent": {"La": 23.39, "Si": 16.25, "O": 45.87, "N": 14.48}, "method": "One small cell of this glass, which a learned potential quenched from the melt. r²SCAN in the DFT code relaxed the atoms without spin, in a cell whose volume the potential had set, and HSE06 was run on the result. A gap lies between a cell's highest filled and lowest empty levels at Γ, so tail and defect states count. The formation energy is from the elements' crystals and O₂ and N₂ molecules, with no correction. The quench is many orders of magnitude faster than any real melt's, and the glass has no hydrogen or pores, so a deposited film may be denser or lighter. This composition may crystallise, unmix or lose nitrogen when it is really melted.", "check_against_measurements": "None of these values has been checked against measurements.", "atoms_in_the_cell": {"La": 20, "N": 12, "O": 38, "Si": 13}, "shows_crystalline_order": false, "formation_energy_ev_per_atom": -2.923, "r2scan_gap_ev": 3.311, "hse06_gap_ev": 4.218, "relaxation": {"converged": true, "steps": 7, "energy_change_ev": -0.16, "largest_force_left_ev_per_angstrom": 0.065}, "structure_from_the_learned_potential": {"cubic_cell_side_angstrom": 10.795, "positions_angstrom": {"La": [[0.321, 6.635, 4.486], [3.011, 7.114, 7.289], [6.011, 0.918, 10.483], [10.526, 10.323, 10.422], [5.18, 6.182, 3.251], [7.578, 9.63, 2.886], [5.045, 2.262, 3.285], [5.765, 4.832, 9.482], [7.347, 8.619, 8.8], [8.496, 3.971, 5.346], [1.534, 10.753, 6.863], [2.262, 6.106, 0.388], [5.239, 9.997, 5.709], [2.336, 3.599, 6.15], [3.265, 10.176, 2.013], [8.683, 6.796, 0.62], [10.093, 6.392, 8.069], [2.568, 2.436, 10.393], [8.44, 1.572, 7.887], [0.361, 1.753, 3.506]], "N": [[0.923, 0.043, 1.806], [7.144, 7.569, 3.828], [10.041, 2.258, 9.957], [6.326, 3.217, 6.866], [10.035, 10.295, 3.988], [9.052, 4.175, 1.09], [4.375, 9.659, 10.49], [1.447, 8.472, 3.186], [1.422, 8.365, 5.979], [1.172, 3.763, 1.646], [7.529, 2.156, 1.281], [1.891, 10.716, 9.405]], "O": [[5.299, 7.23, 9.646], [9.658, 8.206, 9.59], [1.377, 2.905, 8.374], [3.691, 4.689, 2.137], [2.705, 2.589, 3.533], [7.047, 3.874, 3.408], [6.192, 0.595, 7.675], [6.775, 8.092, 6.584], [4.594, 4.175, 4.864], [3.428, 4.658, 10.096], [8.095, 10.739, 9.653], [8.925, 6.528, 5.79], [4.249, 7.551, 1.396], [4.722, 2.329, 8.981], [7.507, 3.006, 9.645], [10.683, 6.136, 1.876], [3.822, 7.84, 4.78], [7.61, 10.353, 5.166], [9.771, 8.906, 1.727], [4.098, 1.587, 6.398], [7.903, 6.275, 9.241], [6.551, 5.02, 1.158], [2.373, 7.955, 9.496], [1.06, 1.822, 5.641], [4.446, 5.153, 7.282], [9.763, 10.563, 6.823], [1.18, 5.666, 6.735], [9.714, 3.783, 7.649], [9.033, 1.716, 5.248], [0.209, 4.942, 9.661], [5.439, 10.725, 3.315], [10.073, 4.159, 3.575], [3.698, 9.434, 7.763], [1.926, 5.02, 4.075], [2.929, 10.288, 4.645], [6.701, 8.517, 0.638], [6.55, 5.649, 5.655], [4.197, 1.515, 1.168]], "Si": [[0.165, 9.576, 2.726], [7.477, 3.821, 1.833], [5.129, 8.191, 0.161], [2.389, 8.728, 4.629], [5.272, 1.958, 7.462], [7.393, 7.11, 5.428], [9.162, 0.047, 5.313], [10.482, 4.515, 1.996], [8.659, 2.791, 0.03], [3.075, 9.495, 9.336], [2.38, 4.047, 2.843], [5.464, 4.513, 6.184], [10.745, 3.481, 8.927]]}}, "structure_relaxed_by_dft": {"cubic_cell_side_angstrom": 10.795, "positions_angstrom": {"La": [[0.321, 6.649, 4.525], [3.005, 7.113, 7.32], [5.99, 0.921, 10.451], [10.525, 10.329, 10.432], [5.194, 6.177, 3.257], [7.625, 9.629, 2.885], [5.05, 2.259, 3.25], [5.758, 4.844, 9.498], [7.326, 8.593, 8.822], [8.527, 3.938, 5.352], [1.576, 10.78, 6.848], [2.259, 6.146, 0.421], [5.224, 9.977, 5.694], [2.334, 3.609, 6.124], [3.269, 10.155, 2.01], [8.711, 6.795, 0.634], [10.077, 6.408, 8.073], [2.53, 2.438, 10.388], [8.423, 1.551, 7.884], [0.322, 1.741, 3.483]], "N": [[0.939, 0.02, 1.803], [7.164, 7.554, 3.837], [10.038, 2.261, 9.947], [6.328, 3.162, 6.791], [10.017, 10.264, 3.969], [9.063, 4.192, 1.087], [4.424, 9.666, 10.477], [1.477, 8.471, 3.195], [1.445, 8.376, 5.997], [1.17, 3.738, 1.655], [7.529, 2.183, 1.265], [1.922, 10.76, 9.417]], "O": [[5.277, 7.201, 9.688], [9.639, 8.206, 9.618], [1.356, 2.918, 8.349], [3.701, 4.652, 2.143], [2.719, 2.569, 3.531], [7.055, 3.871, 3.401], [6.161, 0.6, 7.731], [6.741, 8.058, 6.589], [4.587, 4.204, 4.844], [3.39, 4.695, 10.106], [8.098, 10.728, 9.653], [8.927, 6.545, 5.834], [4.242, 7.577, 1.415], [4.689, 2.377, 8.948], [7.496, 3.033, 9.635], [10.713, 6.14, 1.89], [3.837, 7.857, 4.759], [7.608, 10.338, 5.184], [9.8, 8.881, 1.717], [4.066, 1.554, 6.405], [7.889, 6.274, 9.25], [6.566, 5.03, 1.153], [2.368, 7.988, 9.554], [1.037, 1.854, 5.616], [4.487, 5.151, 7.271], [9.77, 10.582, 6.827], [1.151, 5.672, 6.697], [9.69, 3.792, 7.637], [9.03, 1.696, 5.214], [0.195, 4.956, 9.645], [5.433, 10.739, 3.335], [10.054, 4.188, 3.581], [3.687, 9.412, 7.772], [1.915, 5.0, 4.059], [2.942, 10.289, 4.667], [6.709, 8.498, 0.668], [6.577, 5.616, 5.63], [4.19, 1.517, 1.144]], "Si": [[0.188, 9.552, 2.709], [7.489, 3.835, 1.836], [5.14, 8.19, 0.179], [2.396, 8.734, 4.648], [5.249, 1.952, 7.447], [7.401, 7.101, 5.441], [9.163, 0.028, 5.316], [10.496, 4.525, 2.005], [8.649, 2.809, 0.012], [3.09, 9.523, 9.351], [2.386, 4.021, 2.84], [5.477, 4.496, 6.165], [10.728, 3.493, 8.908]]}}, "run_times": ["a learned potential's quench at 7 K/ps in LAMMPS, 4 melts to a run, 4 runs (401 atoms): 4,186 to 4,914 s each on 4 vCPUs (AMD EPYC).", "a learned potential's quench of 6 small cells in LAMMPS (83 atoms): 253 s on 4 vCPUs (AMD EPYC).", "r²SCAN relaxation, 6 runs (78 to 83 atoms): 34 to 195 s each on 16 vCPUs (AMD EPYC, Intel Xeon).", "r²SCAN single point, 6 runs (78 to 83 atoms): 7 to 21 s each on 16 vCPUs (AMD EPYC, Intel Xeon).", "HSE06 single point, 6 runs (78 to 83 atoms): 15 to 76 s each on 16 vCPUs (AMD EPYC, Intel Xeon)."]}